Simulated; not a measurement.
{"formula": "Ca2Ni4AlSn3", "space_group": "P-4m2", "property": "Bader charges", "method": {"name": "r²SCAN, with Bader's analysis of the density", "program": "our DFT code", "known_error": "In our tests on over 100 crystals, our DFT code's and VASP's mean charges of an element differed by 0.01 e in the median, and by about 0.3 e at most, in perchlorates, where our DFT code's match a calculation with all the electrons."}, "notes": ["Sites are numbered by element in the order of the structure's list, and are given only where an element's atoms differ by 0.05 e or more.", "A Bader charge is not an oxidation state: in a salt it's usually smaller, and in an alloy it also counts how the atoms share the space.", "Our own script averages the atoms' charges, and gives any maximum of the density on a bond between two like atoms of a non-metal or metalloid to those atoms.", "Electrons between the atoms, as in an electride, count as an atom's unless the density has a maximum there.", "The values leave out spin–orbit coupling."], "structure": {"cell": {"a": 4.276, "c": 10.339}, "sites": [["Ca", "2g", 0, 0.5, 0.2481], ["Ni", "1a", 0, 0, 0], ["Ni", "1b", 0.5, 0.5, 0], ["Ni", "2g", 0, 0.5, 0.6272], ["Al", "1c", 0.5, 0.5, 0.5], ["Sn", "1d", 0, 0, 0.5], ["Sn", "2g", 0, 0.5, 0.871]], "relaxed_in": "r²SCAN", "starting_structure": "a guess, made by putting other elements into a known structure and scaling its cell"}, "values": {"mean_charges_e": {"Ca": 1.41, "Ni": -0.86, "Al": 1.23, "Sn": -0.2}, "charges_of_unlike_sites_e": {"Ni1": -0.45, "Ni2": -0.45, "Ni3": -1.26}, "mean_basin_volumes_Å3": {"Ca": 14.0, "Ni": 19.0, "Al": 11.9, "Sn": 24.3}}, "ground_state": {"method": "r²SCAN", "program": "our DFT code", "energy_above_hull_meV_per_atom": 108, "magnetic_order": "none"}, "run_times": {"this_property": ["Our DFT code, r²SCAN single point with Bader charges (10 atoms, 486 k-points): 51 s on 4 vCPUs (AMD EPYC)."]}}